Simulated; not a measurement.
{"material": "Fd-3m Si(100) on P2₁/c La₂SiO₅(10-1)", "family": "junctions of semiconductors and insulators", "design": {"substrate": "La2SiO5", "film": "Si", "fit": 1}, "method": "One abrupt interface between two stoichiometric slabs in vacuum, at 0 K, with the film strained to the substrate. Indices are on the axes of each space group's standard setting. Each crystal was relaxed beforehand in r²SCAN+rVV10 in VASP. The learned potential PET-MAD ranked its faces and endings, and with D3 chose the arrangement, and but for magnetic metals and some other magnets set the film's thinning and inner displacements and each slab's far face, which DFT holds as they are. r²SCAN+rVV10 in our DFT code (PAW, 480 eV, dipole correction) relaxed up to 6 Å on each side of the interface, and the same atoms of each slab alone, for up to three pairs of endings. The values are those of the pair with the highest work of separation less the cost of its two cuts, which is the potential's less what the bare slabs gain in DFT. Band edges are those of the unstrained bulk crystals in HSE06, plus any spin–orbit shift from r²SCAN in VASP, lined up by the atoms' potentials in each slab's middle, and followed to the interface along any field there.", "check_against_measurements": {"summary": "The valence offsets were compared with published measurements on 103 pairs, whatever face was measured, and the conduction offsets on 40, many of them derived from measured gaps. They were 0.91 and 0.93 eV off (root mean square). Half of the valence offsets were within 0.38 eV, but 19 missed by over 1 eV, and the worst by 3.9 eV. Sorted afterwards, those with a face that is said to be made neutral by a partly filled plane, or with a warning of a field, did no better than predicting no change, and those with a gap of over 6 eV were about 1.2 eV off. The work and the dipole are unchecked. About a fifth of the library was added after this comparison: most of its magnets, ordered alloys and semimetals, every crystal of over 24 atoms, and those with Pr, Nd or a noble gas.", "properties": {"valence offset": {"bar": "missed, with a mean error in a change of 0.92 eV, against a bar of 0.35 and 1.76 for predicting no change", "least_change_taken_as_resolved": "0.95 eV"}, "conduction offset": {"bar": "missed, with a mean error in a change of 0.70 eV, against a bar of 0.35 and 1.42 for predicting no change", "least_change_taken_as_resolved": "0.95 eV"}}}, "known_limit": "Our DFT code often warns that a k-mesh, which is shifted off Γ, lacks the crystal's symmetry. For 107 bulk crystals with that warning, the HSE06 gaps were within 0.1 eV of VASP's. Its effect on the slabs is untested.", "warnings": ["Only those faces of La₂SiO₅ that have small cells were tried, so it may have one of lower energy.", "Nothing tests how far the two crystals would react in time, or whether this interface could be grown. Other faces, endings or oxygen contents can give very different values."], "substrate": {"formula": "La2SiO5", "space_group": "P2_1/c", "lattice_lengths_A": [9.279, 7.502, 7.012], "face": "(10-1)", "cells_in_the_ending": 1, "outer_planes_before_relaxing": "O₂, O₃ at 0.4 Å, La₂Si at 1.0 Å, La₂Si at 1.3 Å", "on_the_relaxed_bare_face": "each element's outermost atom lies at a depth of 0.0 Å for O, 0.9 Å for La and 1.0 Å for Si", "hse06_gap_eV": 6.24, "r2scan_rvv10_gap_without_spin_orbit_coupling_eV": 5.07, "spin_orbit_coupling_included": true, "bare_ionisation_energy_eV": 6.96, "bare_electron_affinity_eV": 0.72}, "film": {"formula": "Si", "space_group": "Fd-3m", "lattice_lengths_A": [5.431, 5.431, 5.431], "face": "(100)", "cells_in_the_ending": 1, "outer_planes_before_relaxing": "Si, Si at 1.4 Å, Si at 2.7 Å", "note": "The lattice lengths are the unstrained crystal's, and the bare levels the strained film's.", "hse06_gap_eV": 1.12, "r2scan_rvv10_gap_without_spin_orbit_coupling_eV": 0.72, "spin_orbit_coupling_included": false, "bare_ionisation_energy_eV": 5.22, "bare_electron_affinity_eV": 4.11}, "fit": "10 cells of Si(100) on 2 of La₂SiO₅(10-1), with [011] along [010], in 145.3 Å² and 382 atoms; the film is strained by +0.8% and −2.3% in the plane and +0.7% along its normal", "values": {"valence_offset_eV": 3.45, "conduction_offset_eV": -1.68, "work_of_separation_J_per_m2": 1.09, "shortest_distance_across_A": 1.72, "interface_dipole_eV": 1.71, "alignment": "straddling (type I), with the lower conduction edge in Si and the higher valence edge in Si"}, "standard_errors": {}, "definitions": {"valence_offset_eV": "The film's valence edge less the substrate's.", "conduction_offset_eV": "The film's conduction edge less the substrate's.", "work_of_separation_J_per_m2": "The energy to part the interface into two relaxed slabs, with the film still strained.", "shortest_distance_across_A": "The shortest distance between an atom of the substrate and one of the film.", "interface_dipole_eV": "How far joining raises the film's levels against the substrate's, from where a common vacuum level puts them."}, "search": ["the learned potential PET-MAD, with D3's dispersion, relaxed 32 placings, and has a work of separation of 1.22 J/m² for this one", "La₂SiO₅ ends, before relaxing and in one cell of its face, in O₂, O₃ at 0.4 Å, La₂Si at 1.0 Å, La₂Si at 1.3 Å", "Si ends, before relaxing and in one cell of its face, in Si, Si at 1.4 Å, Si at 2.7 Å", "the far face of Si, away from the interface, is capped with hydrogen, which the count of atoms includes"], "other_endings": [], "bonding": "shortest distance across 1.72 Å (Si–O, the film's atom first); contacts within 1.17 times their covalent radii and 0.7 Å of both atoms' shortest: Si–O 2.8 per nm² at 1.72–1.75 Å, Si–La 6.2 per nm² at 3.00–3.61 Å", "structure": {"cell_A": [[7.502, 0.0, 0.0], [0.0, 19.363, 0.0], [0.0, 0.0, 56.0]], "symbols": "O O O O O La La Si Si La La O O O O O O O O O O La La Si Si La La O O O O O O O O O O La La Si Si La La O O O O O O O O O O La La Si Si La La O O O O O O O O O O La La Si Si La La O O O O O O O O O O La La Si Si La La O O O O O O O O O O La La Si Si La La O O O O O O O O O O La La Si Si La La O O O O O O O O O O La La Si Si La La O O O O O O O O O O La La Si Si La La O O O O O O O O O O La La Si Si La La O O O O O O O O O O La La Si Si La La O O O O O Si Si Si Si Si Si Si Si Si Si Si Si Si Si Si Si Si H H Si Si Si Si Si Si Si Si Si Si Si Si Si Si Si Si Si H H Si Si Si Si Si Si Si Si Si Si Si Si Si Si Si Si Si H H Si Si Si Si Si Si Si Si Si Si Si Si Si Si Si Si Si H H Si Si Si Si Si Si Si Si Si Si Si Si Si Si Si Si Si H H Si Si Si Si Si Si Si Si Si Si Si Si Si Si Si Si Si H H Si Si Si Si Si Si Si Si Si Si Si Si Si Si Si Si Si H H Si Si Si Si Si Si Si Si Si Si Si Si Si Si Si Si Si H H Si Si Si Si Si Si Si Si Si Si Si Si Si Si Si Si Si H H Si Si Si Si Si Si Si Si Si Si Si Si Si Si Si Si Si H H", "substrate_atoms": 192, "positions_from_the_learned_potential_A": [[0.63, 5.78, 6.54], [3.93, 2.33, 6.82], [2.77, 9.48, 6.97], [5.67, 4.46, 7.1], [6.58, 9.47, 7.2], [2.7, 4.43, 7.38], [0.91, 8.07, 7.46], [6.99, 5.23, 7.58], [3.11, 1.22, 7.68], [4.74, 8.19, 7.88], [6.19, 2.09, 7.86], [2.89, 6.65, 8.16], [1.83, 2.0, 8.28], [6.57, 6.59, 8.44], [0.35, 4.16, 8.49], [4.26, 0.77, 8.8], [3.22, 4.27, 9.67], [7.19, 0.87, 9.97], [0.99, 8.15, 9.96], [5.61, 2.99, 10.13], [4.7, 7.98, 10.22], [1.1, 2.95, 10.48], [2.81, 6.58, 10.61], [4.33, 3.73, 10.76], [0.56, 9.49, 10.83], [6.57, 6.62, 10.97], [4.9, 0.58, 11.1], [0.97, 5.25, 11.37], [1.84, 0.55, 11.46], [4.74, 5.08, 11.59], [3.47, 2.67, 11.66], [6.97, 8.92, 11.92], [0.53, 2.81, 12.85], [4.03, 9.06, 13.11], [2.76, 6.65, 13.18], [5.65, 1.49, 13.32], [6.55, 6.49, 13.4], [2.6, 1.5, 13.69], [0.94, 5.1, 13.8], [6.92, 2.26, 13.94], [3.17, 8.0, 14.02], [4.69, 5.16, 14.16], [6.35, 8.77, 14.27], [2.8, 3.77, 14.56], [1.89, 8.77, 14.64], [6.51, 3.61, 14.77], [0.28, 1.21, 14.84], [4.28, 7.45, 15.1], [3.22, 1.35, 16.04], [7.22, 7.59, 16.3], [0.99, 5.19, 16.37], [5.61, 0.03, 16.5], [4.7, 5.03, 16.59], [1.15, 0.03, 16.87], [2.82, 3.64, 16.99], [4.34, 0.79, 17.12], [0.58, 6.54, 17.21], [6.57, 3.7, 17.34], [4.91, 7.3, 17.45], [0.95, 2.31, 17.74], [1.86, 7.31, 17.82], [4.74, 2.14, 17.96], [3.47, 9.42, 18.03], [6.97, 5.98, 18.29], [0.53, 9.56, 19.22], [4.0, 6.09, 19.54], [2.83, 3.66, 19.51], [5.6, 8.31, 19.7], [6.57, 3.56, 19.78], [2.58, 8.18, 20.08], [0.98, 2.15, 20.15], [6.92, 9.0, 20.3], [3.13, 5.0, 20.39], [4.77, 2.17, 20.49], [6.35, 5.79, 20.6], [2.86, 0.91, 20.9], [1.77, 5.66, 20.94], [6.56, 0.57, 21.18], [0.27, 7.83, 21.06], [4.25, 4.44, 21.48], [3.15, 7.67, 22.56], [7.12, 4.53, 23.03], [1.01, 2.29, 22.63], [5.67, 6.69, 22.76], [4.94, 2.08, 22.96], [0.97, 6.79, 23.23], [2.9, 0.86, 23.32], [4.5, 7.53, 23.46], [0.83, 3.6, 23.57], [6.73, 0.53, 23.62], [4.73, 4.29, 23.77], [0.81, 9.03, 23.56], [2.18, 4.46, 23.77], [4.84, 9.02, 23.9], [4.15, 6.64, 24.84], [0.34, 2.81, 24.97], [0.63, 15.47, 6.54], [3.93, 12.01, 6.82], [2.77, 19.16, 6.97], [5.67, 14.14, 7.1], [6.58, 19.15, 7.2], [2.7, 14.11, 7.38], [0.91, 17.75, 7.46], [6.99, 14.91, 7.58], [3.11, 10.9, 7.68], [4.74, 17.87, 7.88], [6.19, 11.77, 7.86], [2.89, 16.33, 8.16], [1.83, 11.68, 8.28], [6.57, 16.27, 8.44], [0.35, 13.84, 8.49], [4.26, 10.45, 8.8], [3.22, 13.95, 9.67], [7.19, 10.56, 9.97], [0.99, 17.84, 9.96], [5.61, 12.68, 10.13], [4.7, 17.66, 10.22], [1.1, 12.64, 10.48], [2.81, 16.26, 10.61], [4.33, 13.41, 10.76], [0.56, 19.17, 10.83], [6.57, 16.3, 10.97], [4.9, 10.26, 11.1], [0.97, 14.93, 11.37], [1.84, 10.23, 11.46], [4.74, 14.76, 11.59], [3.47, 12.35, 11.66], [6.97, 18.6, 11.92], [0.53, 12.5, 12.85], [4.03, 18.74, 13.11], [2.76, 16.34, 13.18], [5.65, 11.17, 13.32], [6.55, 16.17, 13.4], [2.6, 11.18, 13.69], [0.94, 14.78, 13.8], [6.92, 11.94, 13.94], [3.17, 17.69, 14.02], [4.69, 14.84, 14.16], [6.35, 18.45, 14.27], [2.8, 13.45, 14.56], [1.89, 18.45, 14.64], [6.51, 13.29, 14.77], [0.28, 10.89, 14.84], [4.28, 17.13, 15.1], [3.22, 11.03, 16.04], [7.22, 17.27, 16.3], [0.99, 14.87, 16.37], [5.61, 9.71, 16.5], [4.7, 14.71, 16.59], [1.15, 9.71, 16.87], [2.82, 13.32, 16.99], [4.34, 10.48, 17.12], [0.58, 16.22, 17.21], [6.57, 13.38, 17.34], [4.91, 16.98, 17.45], [0.95, 11.99, 17.74], [1.86, 16.99, 17.82], [4.74, 11.83, 17.96], [3.47, 19.1, 18.03], [6.97, 15.67, 18.29], [0.53, 19.24, 19.22], [4.01, 15.8, 19.5], [2.75, 13.4, 19.64], [5.61, 17.96, 19.62], [6.57, 13.22, 19.8], [2.68, 17.97, 20.13], [0.95, 11.83, 20.21], [6.93, 18.63, 20.26], [3.2, 14.75, 20.45], [4.68, 11.82, 20.54], [6.35, 15.47, 20.59], [2.78, 10.41, 20.96], [2.02, 15.54, 21.2], [6.59, 10.34, 21.2], [0.26, 17.44, 21.01], [4.38, 14.21, 21.46], [3.82, 18.18, 22.35], [7.08, 14.56, 22.76], [1.1, 12.28, 22.91], [6.12, 17.29, 23.45], [4.58, 11.76, 22.88], [1.09, 16.61, 23.28], [2.74, 10.28, 23.41], [4.49, 17.38, 23.59], [0.3, 13.44, 23.72], [6.58, 10.49, 23.86], [4.67, 13.86, 23.8], [1.11, 18.86, 23.09], [1.18, 14.4, 24.75], [4.25, 18.51, 24.86], [3.62, 16.07, 23.89], [6.61, 12.79, 24.58], [4.23, 14.76, 48.1], [2.35, 14.43, 46.77], [2.35, 16.37, 45.44], [4.23, 16.4, 44.05], [4.23, 14.46, 42.71], [2.35, 14.46, 41.32], [2.35, 16.4, 39.97], [4.23, 16.4, 38.58], [4.23, 14.46, 37.24], [2.35, 14.46, 35.85], [2.35, 16.4, 34.51], [4.23, 16.4, 33.12], [4.23, 14.46, 31.77], [2.36, 14.49, 30.44], [2.38, 16.43, 29.13], [4.2, 16.45, 27.68], [3.75, 14.43, 26.62], [4.23, 14.17, 49.46], [4.22, 16.23, 48.35], [4.23, 10.89, 48.1], [2.35, 10.56, 46.77], [2.35, 12.5, 45.44], [4.23, 12.53, 44.05], [4.23, 10.59, 42.71], [2.35, 10.59, 41.32], [2.35, 12.52, 39.97], [4.23, 12.52, 38.58], [4.23, 10.59, 37.24], [2.35, 10.59, 35.85], [2.35, 12.52, 34.51], [4.23, 12.52, 33.12], [4.23, 10.59, 31.77], [2.35, 10.52, 30.4], [2.36, 12.53, 29.21], [4.19, 12.51, 27.81], [3.66, 10.7, 26.41], [4.23, 10.29, 49.46], [4.22, 12.35, 48.35], [4.23, 7.02, 48.1], [2.35, 6.69, 46.77], [2.35, 8.63, 45.44], [4.23, 8.65, 44.05], [4.23, 6.72, 42.71], [2.35, 6.72, 41.32], [2.35, 8.65, 39.97], [4.23, 8.65, 38.58], [4.23, 6.72, 37.24], [2.35, 6.72, 35.85], [2.35, 8.65, 34.51], [4.23, 8.65, 33.12], [4.23, 6.72, 31.77], [2.35, 6.74, 30.41], [2.33, 8.59, 28.99], [4.22, 8.71, 27.59], [4.85, 6.73, 26.41], [4.23, 6.42, 49.46], [4.22, 8.48, 48.35], [4.23, 3.15, 48.1], [2.35, 2.82, 46.77], [2.35, 4.76, 45.44], [4.23, 4.78, 44.05], [4.23, 2.84, 42.71], [2.35, 2.84, 41.32], [2.35, 4.78, 39.97], [4.23, 4.78, 38.58], [4.23, 2.84, 37.24], [2.35, 2.84, 35.85], [2.35, 4.78, 34.51], [4.23, 4.78, 33.12], [4.23, 2.84, 31.77], [2.35, 2.92, 30.38], [2.33, 4.88, 29.01], [4.18, 4.74, 27.57], [3.53, 2.8, 26.26], [4.23, 2.55, 49.46], [4.22, 4.61, 48.35], [4.23, 18.64, 48.1], [2.35, 18.31, 46.77], [2.35, 0.88, 45.44], [4.23, 0.91, 44.05], [4.23, 18.33, 42.71], [2.35, 18.33, 41.32], [2.35, 0.91, 39.97], [4.23, 0.91, 38.58], [4.23, 18.33, 37.24], [2.35, 18.33, 35.85], [2.35, 0.91, 34.51], [4.23, 0.91, 33.12], [4.23, 18.33, 31.77], [2.34, 18.36, 30.44], [2.34, 0.93, 29.14], [4.1, 0.94, 27.64], [3.54, 18.36, 26.44], [4.23, 18.04, 49.46], [4.22, 0.74, 48.35], [0.48, 14.76, 48.1], [6.1, 14.43, 46.77], [6.11, 16.37, 45.44], [0.48, 16.4, 44.05], [0.48, 14.46, 42.71], [6.1, 14.46, 41.32], [6.1, 16.4, 39.97], [0.48, 16.4, 38.58], [0.48, 14.46, 37.24], [6.1, 14.46, 35.85], [6.1, 16.4, 34.51], [0.48, 16.4, 33.12], [0.48, 14.46, 31.77], [6.12, 14.49, 30.33], [6.19, 16.42, 28.92], [0.64, 16.42, 27.57], [1.4, 14.42, 26.46], [0.48, 14.17, 49.46], [0.47, 16.23, 48.35], [0.48, 10.89, 48.1], [6.1, 10.56, 46.77], [6.11, 12.5, 45.44], [0.48, 12.53, 44.05], [0.48, 10.59, 42.71], [6.1, 10.59, 41.32], [6.1, 12.52, 39.97], [0.48, 12.52, 38.58], [0.48, 10.59, 37.24], [6.1, 10.59, 35.85], [6.1, 12.52, 34.51], [0.48, 12.52, 33.12], [0.48, 10.59, 31.77], [6.12, 10.63, 30.37], [6.19, 12.54, 28.96], [0.65, 12.5, 27.64], [1.21, 10.61, 26.39], [0.48, 10.29, 49.46], [0.47, 12.35, 48.35], [0.48, 7.02, 48.1], [6.1, 6.69, 46.77], [6.11, 8.63, 45.44], [0.48, 8.65, 44.05], [0.48, 6.72, 42.71], [6.1, 6.72, 41.32], [6.1, 8.65, 39.97], [0.48, 8.65, 38.58], [0.48, 6.72, 37.24], [6.1, 6.72, 35.85], [6.1, 8.65, 34.51], [0.48, 8.65, 33.12], [0.48, 6.72, 31.77], [6.1, 6.72, 30.33], [6.11, 8.73, 28.99], [0.46, 8.63, 27.54], [7.32, 6.7, 26.24], [0.48, 6.42, 49.46], [0.47, 8.48, 48.35], [0.48, 3.15, 48.1], [6.1, 2.82, 46.77], [6.11, 4.76, 45.44], [0.48, 4.78, 44.05], [0.48, 2.84, 42.71], [6.1, 2.84, 41.32], [6.1, 4.78, 39.97], [0.48, 4.78, 38.58], [0.48, 2.84, 37.24], [6.1, 2.84, 35.85], [6.1, 4.78, 34.51], [0.48, 4.78, 33.12], [0.48, 2.84, 31.77], [6.1, 2.8, 30.37], [6.05, 4.7, 29.02], [0.43, 4.84, 27.63], [1.1, 2.86, 26.5], [0.48, 2.55, 49.46], [0.47, 4.61, 48.35], [0.48, 18.64, 48.1], [6.1, 18.31, 46.77], [6.11, 0.88, 45.44], [0.48, 0.91, 44.05], [0.48, 18.33, 42.71], [6.1, 18.33, 41.32], [6.1, 0.91, 39.97], [0.48, 0.91, 38.58], [0.48, 18.33, 37.24], [6.1, 18.33, 35.85], [6.1, 0.91, 34.51], [0.48, 0.91, 33.12], [0.48, 18.33, 31.77], [6.11, 18.34, 30.34], [6.08, 0.89, 28.93], [0.56, 0.85, 27.63], [1.09, 18.34, 26.25], [0.48, 18.04, 49.46], [0.47, 0.74, 48.35]], "relaxed_positions_A": [[0.63, 5.78, 6.54], [3.93, 2.33, 6.82], [2.77, 9.48, 6.97], [5.67, 4.46, 7.1], [6.58, 9.47, 7.2], [2.7, 4.43, 7.38], [0.91, 8.07, 7.46], [6.99, 5.23, 7.58], [3.11, 1.22, 7.68], [4.74, 8.19, 7.88], [6.19, 2.09, 7.86], [2.89, 6.65, 8.16], [1.83, 2.0, 8.28], [6.57, 6.59, 8.44], [0.35, 4.16, 8.49], [4.26, 0.77, 8.8], [3.22, 4.27, 9.67], [7.19, 0.87, 9.97], [0.99, 8.15, 9.96], [5.61, 2.99, 10.13], [4.7, 7.98, 10.22], [1.1, 2.95, 10.48], [2.81, 6.58, 10.61], [4.33, 3.73, 10.76], [0.56, 9.49, 10.83], [6.57, 6.62, 10.97], [4.9, 0.58, 11.1], [0.97, 5.25, 11.37], [1.84, 0.55, 11.46], [4.74, 5.08, 11.59], [3.47, 2.67, 11.66], [6.97, 8.92, 11.92], [0.53, 2.81, 12.85], [4.03, 9.06, 13.11], [2.76, 6.65, 13.18], [5.65, 1.49, 13.32], [6.55, 6.49, 13.4], [2.6, 1.5, 13.69], [0.94, 5.1, 13.8], [6.92, 2.26, 13.94], [3.17, 8.0, 14.02], [4.69, 5.16, 14.16], [6.35, 8.77, 14.27], [2.8, 3.77, 14.56], [1.89, 8.77, 14.64], [6.51, 3.61, 14.77], [0.28, 1.21, 14.84], [4.28, 7.45, 15.1], [3.22, 1.35, 16.04], [7.22, 7.59, 16.3], [0.99, 5.19, 16.37], [5.61, 0.03, 16.5], [4.7, 5.03, 16.59], [1.15, 0.03, 16.87], [2.82, 3.64, 16.99], [4.34, 0.79, 17.12], [0.58, 6.54, 17.21], [6.57, 3.7, 17.34], [4.91, 7.3, 17.45], [0.95, 2.31, 17.74], [1.86, 7.31, 17.82], [4.74, 2.14, 17.96], [3.47, 9.42, 18.03], [6.97, 5.98, 18.29], [0.53, 9.56, 19.22], [4.01, 6.12, 19.52], [2.81, 3.69, 19.52], [5.59, 8.3, 19.69], [6.58, 3.58, 19.77], [2.57, 8.17, 20.08], [0.97, 2.14, 20.15], [6.91, 9.0, 20.3], [3.13, 5.03, 20.39], [4.76, 2.21, 20.5], [6.35, 5.8, 20.63], [2.87, 0.91, 20.89], [1.8, 5.74, 20.94], [6.53, 0.59, 21.17], [0.27, 7.84, 21.06], [4.26, 4.49, 21.48], [3.17, 7.78, 22.61], [7.12, 4.57, 23.01], [1.03, 2.35, 22.57], [5.7, 6.82, 22.79], [4.91, 2.1, 22.95], [0.97, 6.81, 23.25], [2.86, 0.88, 23.33], [4.52, 7.6, 23.53], [0.83, 3.64, 23.55], [6.66, 0.55, 23.66], [4.71, 4.32, 23.79], [0.79, 9.07, 23.53], [2.17, 4.52, 23.76], [4.8, 9.09, 24.09], [4.13, 6.66, 24.86], [0.36, 2.81, 24.94], [0.63, 15.47, 6.54], [3.93, 12.01, 6.82], [2.77, 19.16, 6.97], [5.67, 14.14, 7.1], [6.58, 19.15, 7.2], [2.7, 14.11, 7.38], [0.91, 17.75, 7.46], [6.99, 14.91, 7.58], [3.11, 10.9, 7.68], [4.74, 17.87, 7.88], [6.19, 11.77, 7.86], [2.89, 16.33, 8.16], [1.83, 11.68, 8.28], [6.57, 16.27, 8.44], [0.35, 13.84, 8.49], [4.26, 10.45, 8.8], [3.22, 13.95, 9.67], [7.19, 10.56, 9.97], [0.99, 17.84, 9.96], [5.61, 12.68, 10.13], [4.7, 17.66, 10.22], [1.1, 12.64, 10.48], [2.81, 16.26, 10.61], [4.33, 13.41, 10.76], [0.56, 19.17, 10.83], [6.57, 16.3, 10.97], [4.9, 10.26, 11.1], [0.97, 14.93, 11.37], [1.84, 10.23, 11.46], [4.74, 14.76, 11.59], [3.47, 12.35, 11.66], [6.97, 18.6, 11.92], [0.53, 12.5, 12.85], [4.03, 18.74, 13.11], [2.76, 16.34, 13.18], [5.65, 11.17, 13.32], [6.55, 16.17, 13.4], [2.6, 11.18, 13.69], [0.94, 14.78, 13.8], [6.92, 11.94, 13.94], [3.17, 17.69, 14.02], [4.69, 14.84, 14.16], [6.35, 18.45, 14.27], [2.8, 13.45, 14.56], [1.89, 18.45, 14.64], [6.51, 13.29, 14.77], [0.28, 10.89, 14.84], [4.28, 17.13, 15.1], [3.22, 11.03, 16.04], [7.22, 17.27, 16.3], [0.99, 14.87, 16.37], [5.61, 9.71, 16.5], [4.7, 14.71, 16.59], [1.15, 9.71, 16.87], [2.82, 13.32, 16.99], [4.34, 10.48, 17.12], [0.58, 16.22, 17.21], [6.57, 13.38, 17.34], [4.91, 16.98, 17.45], [0.95, 11.99, 17.74], [1.86, 16.99, 17.82], [4.74, 11.83, 17.96], [3.47, 19.1, 18.03], [6.97, 15.67, 18.29], [0.53, 19.24, 19.22], [4.02, 15.81, 19.5], [2.74, 13.42, 19.63], [5.61, 17.94, 19.64], [6.57, 13.22, 19.8], [2.66, 17.98, 20.11], [0.94, 11.83, 20.2], [6.92, 18.64, 20.27], [3.19, 14.77, 20.45], [4.67, 11.85, 20.54], [6.36, 15.49, 20.59], [2.77, 10.43, 20.98], [2.01, 15.56, 21.19], [6.56, 10.34, 21.19], [0.27, 17.45, 21.0], [4.37, 14.21, 21.46], [3.66, 18.12, 22.37], [7.07, 14.62, 22.77], [1.04, 12.3, 22.85], [6.06, 17.37, 23.34], [4.55, 11.76, 22.91], [1.13, 16.68, 23.26], [2.73, 10.28, 23.37], [4.47, 17.41, 23.59], [0.29, 13.47, 23.69], [6.58, 10.52, 23.79], [4.66, 13.91, 23.82], [1.03, 18.94, 23.09], [1.26, 14.37, 24.7], [4.28, 18.56, 24.84], [3.64, 16.08, 23.93], [6.61, 12.81, 24.58], [4.27, 14.75, 48.1], [2.4, 14.42, 46.78], [2.4, 16.36, 45.44], [4.27, 16.38, 44.05], [4.27, 14.45, 42.71], [2.39, 14.45, 41.32], [2.39, 16.38, 39.98], [4.27, 16.38, 38.59], [4.27, 14.45, 37.25], [2.39, 14.45, 35.86], [2.39, 16.38, 34.51], [4.27, 16.38, 33.12], [4.27, 14.45, 31.78], [2.41, 14.46, 30.43], [2.41, 16.41, 29.13], [4.25, 16.48, 27.69], [3.76, 14.5, 26.63], [4.28, 14.15, 49.46], [4.27, 16.21, 48.36], [4.27, 10.88, 48.1], [2.4, 10.55, 46.78], [2.4, 12.49, 45.44], [4.27, 12.51, 44.05], [4.27, 10.57, 42.71], [2.39, 10.57, 41.32], [2.39, 12.51, 39.98], [4.27, 12.51, 38.59], [4.27, 10.57, 37.25], [2.39, 10.57, 35.86], [2.39, 12.51, 34.51], [4.27, 12.51, 33.12], [4.27, 10.57, 31.78], [2.38, 10.5, 30.39], [2.4, 12.49, 29.16], [4.29, 12.55, 27.73], [3.45, 10.59, 26.83], [4.28, 10.28, 49.46], [4.27, 12.34, 48.36], [4.27, 7.0, 48.1], [2.4, 6.67, 46.78], [2.4, 8.61, 45.44], [4.27, 8.64, 44.05], [4.27, 6.7, 42.71], [2.39, 6.7, 41.32], [2.39, 8.64, 39.98], [4.27, 8.64, 38.59], [4.27, 6.7, 37.25], [2.39, 6.7, 35.86], [2.39, 8.64, 34.51], [4.27, 8.64, 33.12], [4.27, 6.7, 31.78], [2.39, 6.68, 30.43], [2.33, 8.53, 29.03], [4.26, 8.58, 27.7], [4.88, 6.68, 26.42], [4.28, 6.41, 49.46], [4.27, 8.47, 48.36], [4.27, 3.13, 48.1], [2.4, 2.8, 46.78], [2.4, 4.74, 45.44], [4.27, 4.77, 44.05], [4.27, 2.83, 42.71], [2.39, 2.83, 41.32], [2.39, 4.76, 39.98], [4.27, 4.76, 38.59], [4.27, 2.83, 37.25], [2.39, 2.83, 35.86], [2.39, 4.76, 34.51], [4.27, 4.76, 33.12], [4.27, 2.83, 31.78], [2.39, 2.89, 30.38], [2.35, 4.85, 29.01], [4.2, 4.69, 27.58], [3.55, 2.77, 26.27], [4.28, 2.53, 49.46], [4.27, 4.59, 48.36], [4.27, 18.62, 48.1], [2.4, 18.29, 46.78], [2.4, 0.87, 45.44], [4.27, 0.89, 44.05], [4.27, 18.32, 42.71], [2.39, 18.32, 41.32], [2.39, 0.89, 39.98], [4.27, 0.89, 38.59], [4.27, 18.32, 37.25], [2.39, 18.32, 35.86], [2.39, 0.89, 34.51], [4.27, 0.89, 33.12], [4.27, 18.32, 31.78], [2.38, 18.33, 30.44], [2.37, 0.91, 29.14], [4.14, 0.94, 27.64], [3.56, 18.37, 26.42], [4.28, 18.02, 49.46], [4.27, 0.72, 48.36], [0.52, 14.75, 48.1], [6.15, 14.42, 46.78], [6.15, 16.36, 45.44], [0.52, 16.38, 44.05], [0.52, 14.45, 42.71], [6.15, 14.45, 41.32], [6.15, 16.38, 39.98], [0.52, 16.38, 38.59], [0.52, 14.45, 37.25], [6.15, 14.45, 35.86], [6.15, 16.38, 34.51], [0.52, 16.38, 33.12], [0.52, 14.45, 31.78], [6.16, 14.47, 30.33], [6.23, 16.41, 28.93], [0.68, 16.41, 27.56], [1.43, 14.43, 26.42], [0.53, 14.15, 49.46], [0.52, 16.21, 48.36], [0.52, 10.88, 48.1], [6.15, 10.55, 46.78], [6.15, 12.49, 45.44], [0.52, 12.51, 44.05], [0.52, 10.57, 42.71], [6.15, 10.57, 41.32], [6.15, 12.51, 39.98], [0.52, 12.51, 38.59], [0.52, 10.57, 37.25], [6.15, 10.57, 35.86], [6.15, 12.51, 34.51], [0.52, 12.51, 33.12], [0.52, 10.57, 31.78], [6.16, 10.61, 30.38], [6.26, 12.52, 28.97], [0.68, 12.51, 27.6], [1.15, 10.56, 26.38], [0.53, 10.28, 49.46], [0.52, 12.34, 48.36], [0.52, 7.0, 48.1], [6.15, 6.67, 46.78], [6.15, 8.61, 45.44], [0.52, 8.64, 44.05], [0.52, 6.7, 42.71], [6.15, 6.7, 41.32], [6.15, 8.64, 39.98], [0.52, 8.64, 38.59], [0.52, 6.7, 37.25], [6.15, 6.7, 35.86], [6.15, 8.64, 34.51], [0.52, 8.64, 33.12], [0.52, 6.7, 31.78], [6.14, 6.68, 30.34], [6.17, 8.7, 29.04], [0.48, 8.58, 27.57], [7.32, 6.69, 26.25], [0.53, 6.41, 49.46], [0.52, 8.47, 48.36], [0.52, 3.13, 48.1], [6.15, 2.8, 46.78], [6.15, 4.74, 45.44], [0.52, 4.77, 44.05], [0.52, 2.83, 42.71], [6.15, 2.83, 41.32], [6.15, 4.76, 39.98], [0.52, 4.76, 38.59], [0.52, 2.83, 37.25], [6.15, 2.83, 35.86], [6.15, 4.76, 34.51], [0.52, 4.76, 33.12], [0.52, 2.83, 31.78], [6.14, 2.77, 30.37], [6.09, 4.67, 29.01], [0.45, 4.83, 27.62], [1.11, 2.85, 26.49], [0.53, 2.53, 49.46], [0.52, 4.59, 48.36], [0.52, 18.62, 48.1], [6.15, 18.29, 46.78], [6.15, 0.87, 45.44], [0.52, 0.89, 44.05], [0.52, 18.32, 42.71], [6.15, 18.32, 41.32], [6.15, 0.89, 39.98], [0.52, 0.89, 38.59], [0.52, 18.32, 37.25], [6.15, 18.32, 35.86], [6.15, 0.89, 34.51], [0.52, 0.89, 33.12], [0.52, 18.32, 31.78], [6.15, 18.32, 30.33], [6.13, 0.88, 28.92], [0.6, 0.84, 27.62], [1.12, 18.32, 26.24], [0.53, 18.02, 49.46], [0.52, 0.72, 48.36]], "largest_force_eV_per_A": 0.053}, "run_times": ["structure search with the learned potential PET-MAD and D3 (382 atoms): 1,428 s on 16 vCPUs (AMD EPYC).", "r²SCAN+rVV10 potentials and edges of a bulk crystal in our DFT code, 2 runs (2 to 32 atoms): 5 to 19 s each on 16 vCPUs (Intel Xeon).", "HSE06 band edges of a bulk crystal in our DFT code (32 atoms): 12 s on 60 vCPUs (AMD EPYC).", "HSE06 band edges of a bulk crystal in our DFT code (2 atoms): 6 s on 16 vCPUs (Intel Xeon).", "r²SCAN+rVV10 relaxation of a slab in our DFT code, 3 runs (190 to 382 atoms): 225 to 3,021 s each on 16 vCPUs (AMD EPYC).", "r²SCAN+rVV10 single point of a slab in our DFT code (382 atoms): 636 s on 60 vCPUs (Intel Xeon).", "r²SCAN+rVV10 single point of a slab in our DFT code, 2 runs (190 to 192 atoms): 110 to 310 s each on 16 vCPUs (AMD EPYC)."]}